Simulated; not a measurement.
{"material": "amorphous As₁₃Si₉S₅₅.₄Te₂₂.₆", "family": "chalcogenide glasses", "design": {"Ge": 0, "As": 13, "Sb": 0, "Si": 9, "Ga": 0, "chalcogens": {"S": 71, "Te": 29}}, "nominal_atomic_percent": {"As": 13, "Si": 9, "S": 55.38, "Te": 22.62}, "method": "One small cell of this glass, which a learned potential quenched from the melt. r²SCAN-D3 in the DFT code relaxed the atoms without spin, in a cell whose volume the potential had set, and HSE06 was run on the result. A gap lies between a cell's highest filled and lowest empty levels at Γ. The gap without tail states leaves about four orbitals per hundred atoms out of each band. The formation energy is from the elements' crystals, with no correction. The quench is many orders of magnitude faster than any real melt's, and the glass has no hydrogen or pores, so a deposited film may be denser or lighter. This composition may crystallise or unmix when it is really melted. In tests r²SCAN-D3 lowered the potential's resting cells by 20 to 75 meV/atom, so the potential's structures are approximate.", "check_against_measurements": "None of these values has been checked against measurements.", "atoms_in_the_cell": {"As": 10, "S": 42, "Si": 7, "Te": 17}, "shows_crystalline_order": false, "formation_energy_ev_per_atom": -0.156, "r2scan_gap_ev": 0.43, "r2scan_gap_without_tail_states_ev": 1.39, "hse06_gap_ev": 0.589, "hse06_gap_without_tail_states_ev": 1.793, "relaxation": {"converged": true, "steps": 30, "energy_change_ev": -2.672, "largest_force_left_ev_per_angstrom": 0.042}, "structure_from_the_learned_potential": {"cubic_cell_side_angstrom": 13.142, "positions_angstrom": {"As": [[4.76, 6.139, 12.17], [10.225, 9.228, 5.36], [5.477, 9.157, 5.503], [4.951, 3.906, 5.22], [8.739, 0.906, 12.458], [5.779, 0.694, 1.017], [0.609, 11.024, 11.744], [5.831, 5.951, 2.002], [0.976, 10.807, 7.368], [13.103, 7.33, 4.917]], "S": [[2.893, 4.143, 8.444], [6.912, 11.93, 5.75], [12.222, 10.95, 8.609], [7.898, 6.894, 1.716], [6.152, 5.252, 7.988], [1.714, 7.517, 3.452], [6.618, 6.996, 11.215], [3.381, 10.077, 5.314], [0.682, 3.859, 3.003], [1.47, 10.896, 0.703], [1.804, 1.016, 1.685], [2.611, 11.363, 8.854], [7.45, 8.964, 8.637], [12.408, 9.477, 4.739], [0.778, 13.032, 6.744], [5.133, 12.958, 5.467], [11.667, 10.271, 12.303], [10.635, 12.335, 5.189], [9.678, 12.872, 10.744], [6.927, 2.749, 5.519], [4.57, 7.454, 0.868], [9.42, 9.552, 3.234], [10.158, 12.988, 0.865], [5.999, 9.387, 3.306], [4.452, 2.609, 3.4], [7.26, 0.516, 2.756], [7.898, 6.993, 5.163], [1.6, 8.716, 10.923], [1.167, 13.001, 4.745], [4.633, 7.044, 5.343], [4.538, 12.028, 1.661], [4.119, 8.042, 8.67], [3.248, 13.01, 11.717], [5.878, 4.549, 0.231], [6.942, 12.666, 12.599], [9.982, 6.962, 5.316], [12.942, 0.144, 11.837], [4.942, 10.121, 11.006], [1.382, 7.462, 6.716], [8.606, 2.782, 9.233], [7.461, 3.001, 10.893], [3.671, 1.894, 11.788]], "Si": [[5.973, 1.362, 4.22], [2.762, 12.573, 0.639], [3.182, 9.573, 9.872], [5.81, 8.49, 9.921], [11.112, 12.326, 12.235], [7.777, 8.225, 3.372], [2.78, 8.042, 5.208]], "Te": [[7.852, 12.709, 7.835], [5.12, 3.715, 9.519], [12.175, 0.057, 3.554], [11.437, 8.629, 8.566], [10.146, 3.276, 4.353], [8.558, 4.933, 8.14], [11.161, 5.642, 10.997], [2.171, 2.933, 0.26], [12.582, 2.444, 9.036], [10.087, 0.889, 6.832], [3.093, 2.582, 6.657], [11.989, 5.071, 8.348], [12.444, 5.438, 1.789], [9.276, 9.048, 10.257], [11.866, 3.049, 11.688], [12.749, 3.773, 5.216], [10.367, 3.68, 1.571]]}}, "structure_relaxed_by_dft": {"cubic_cell_side_angstrom": 13.142, "positions_angstrom": {"As": [[4.418, 6.158, 11.759], [9.787, 9.309, 5.05], [5.157, 8.993, 5.213], [5.129, 3.879, 5.472], [9.117, 1.07, 12.388], [6.21, 1.02, 1.146], [1.21, 10.847, 11.55], [5.292, 6.046, 1.709], [0.941, 10.986, 7.298], [12.661, 7.328, 4.885]], "S": [[2.706, 4.493, 8.525], [7.311, 11.673, 5.68], [12.362, 11.108, 8.78], [7.496, 6.709, 1.348], [5.923, 5.024, 7.972], [1.108, 7.51, 3.27], [6.484, 6.865, 11.019], [3.114, 9.969, 4.851], [0.878, 3.562, 2.742], [2.331, 10.594, 0.43], [1.57, 0.627, 1.17], [2.824, 11.309, 8.588], [7.516, 8.787, 8.401], [11.998, 9.531, 4.923], [1.001, 0.095, 6.872], [5.424, 12.5, 5.483], [12.219, 10.589, 12.311], [10.932, 12.663, 5.297], [9.874, 12.864, 10.707], [6.751, 2.401, 6.092], [4.109, 7.498, 0.509], [9.432, 9.035, 2.802], [10.837, 0.264, 0.563], [5.86, 9.244, 3.052], [4.508, 2.351, 3.705], [7.564, 0.655, 3.065], [7.562, 7.035, 4.977], [1.711, 8.732, 10.763], [1.412, 0.101, 4.894], [4.185, 6.911, 5.037], [4.832, 12.446, 1.717], [4.14, 7.907, 8.486], [3.662, 13.12, 11.564], [5.291, 4.566, 13.099], [7.427, 12.821, 12.928], [9.545, 7.061, 5.534], [0.183, 0.478, 11.071], [5.077, 10.075, 10.73], [1.102, 7.464, 6.528], [8.442, 2.89, 9.296], [7.228, 3.203, 10.88], [4.169, 1.886, 12.158]], "Si": [[6.071, 1.167, 4.472], [3.155, 12.539, 0.405], [3.327, 9.528, 9.615], [5.851, 8.377, 9.686], [11.666, 12.623, 11.897], [7.595, 8.009, 3.0], [2.383, 7.979, 4.901]], "Te": [[8.273, 12.16, 7.827], [4.855, 3.564, 9.752], [12.352, 0.585, 3.803], [11.594, 8.735, 8.718], [9.671, 3.457, 5.512], [8.383, 5.081, 8.259], [11.248, 5.839, 11.394], [2.192, 2.925, 0.703], [12.535, 2.518, 9.562], [10.218, 0.975, 7.271], [2.775, 3.196, 6.545], [11.695, 5.117, 8.619], [12.017, 4.796, 2.268], [9.339, 8.787, 10.121], [12.212, 3.438, 12.164], [12.425, 3.825, 5.877], [9.824, 3.177, 2.675]]}}, "run_times": ["a learned potential's quench at 0.5 K/ps in LAMMPS, 4 melts to a run, 4 runs (399 to 401 atoms): 5,088 to 7,345 s each on 4 vCPUs (AMD EPYC).", "a learned potential's quench of 6 small cells in LAMMPS (79 atoms): 208 s on 4 vCPUs (AMD EPYC).", "r²SCAN-D3 relaxation, 6 runs (76 to 79 atoms): 162 to 400 s each on 16 vCPUs (AMD EPYC, Intel Xeon).", "r²SCAN-D3 single point, 6 runs (76 to 79 atoms): 11 to 25 s each on 16 vCPUs (Intel Xeon).", "HSE06 single point, 6 runs (76 to 79 atoms): 26 to 75 s each on 16 vCPUs (Intel Xeon)."]}